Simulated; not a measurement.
{"series": "On MgCl₂(10-14), one Mg atom takes one SMe₂ after another", "what_changes": "their number", "about": "These values are gathered from the members' own records, and the series may have further members that aren't given here. A pair of members is compared in the methods that have both. The methods disagree on it if two put it in opposite orders, each by more than any stated margin, and it's otherwise too close to tell if one is within that margin. Signs are counted likewise. A percentage is null where the mean size is within the margin. Agreement between methods doesn't show that they're right.", "quantities": [{"quantity": "the energy of the whole removal from this site, in eV", "methods_and_checks": ["A model of a step in thermal atomic layer etching. Materials and reagents are varied systematically, so this pair needn't be a known or workable etch. Each value is the energy of its equation's right side less the left, so a large positive one is a very unfavourable step. What isn't in square brackets is a gas. Each gas is the one written molecule, though some would condense or form dimers, as those of Al and Ga do strongly. Plane-wave PAW DFT, with no zero-point terms. Learned potentials proposed the structures, r²SCAN+rVV10 converged them, and any other method is a single point on those. RPBE has no dispersion term, so can put a state that dispersion binds, as it does a large adsorbed molecule, far too high. This sort of step hasn't been checked against measurements on surfaces. With two or more ligands on the atom, one search alone can miss a far lower form. "], "members": [{"member": "1", "note": "[surface] + SMe₂ → [vacancy] + MgCl₂(SMe₂).", "r²SCAN+rVV10": 2.34, "HSE06-D3(BJ)": 2.45, "rev-vdW-DF2": 2.14, "RPBE": 1.27, "ωB97M-V": 2.42}, {"member": "2", "note": "[surface] + 2 SMe₂ → [vacancy] + MgCl₂(SMe₂)₂.", "r²SCAN+rVV10": 1.39, "HSE06-D3(BJ)": 1.5, "rev-vdW-DF2": 1.3, "RPBE": 0.73, "ωB97M-V": 1.52}], "agreement": {"margin": 0.03, "all methods but RPBE": {"on_each_member's_sign": {"agree": 2, "disagree": 0}, "on_each_pair's_order": {"agree": 1, "disagree": 0}}, "all methods": {"on_each_member's_sign": {"agree": 2, "disagree": 0}, "on_each_pair's_order": {"agree": 1, "disagree": 0}}, "HSE06-D3(BJ) against r²SCAN+rVV10": {"on_each_member's_sign": {"agree": 2, "disagree": 0}, "on_each_pair's_order": {"agree": 1, "disagree": 0}, "mean_difference": 0.11, "mean_absolute_difference_as_percent_of_the_mean_size": 5.9, "mean_absolute_difference_in_changes_between_members_as_percent_of_their_mean_size": 0.0}, "rev-vdW-DF2 against r²SCAN+rVV10": {"on_each_member's_sign": {"agree": 2, "disagree": 0}, "on_each_pair's_order": {"agree": 1, "disagree": 0}, "mean_difference": -0.145, "mean_absolute_difference_as_percent_of_the_mean_size": 7.8, "mean_absolute_difference_in_changes_between_members_as_percent_of_their_mean_size": 11.6}, "ωB97M-V against r²SCAN+rVV10": {"on_each_member's_sign": {"agree": 2, "disagree": 0}, "on_each_pair's_order": {"agree": 1, "disagree": 0}, "mean_difference": 0.105, "mean_absolute_difference_as_percent_of_the_mean_size": 5.6, "mean_absolute_difference_in_changes_between_members_as_percent_of_their_mean_size": 5.3}, "RPBE against r²SCAN+rVV10": {"on_each_member's_sign": {"agree": 2, "disagree": 0}, "on_each_pair's_order": {"agree": 1, "disagree": 0}, "mean_difference": -0.865, "mean_absolute_difference_as_percent_of_the_mean_size": 46.4, "mean_absolute_difference_in_changes_between_members_as_percent_of_their_mean_size": 43.2}}}, {"quantity": "the energy of the whole removal from the bulk crystal, in eV", "methods_and_checks": ["A model of a step in thermal atomic layer etching. Materials and reagents are varied systematically, so this pair needn't be a known or workable etch. Each value is the energy of its equation's right side less the left, so a large positive one is a very unfavourable step. What isn't in square brackets is a gas. Each gas is the one written molecule, though some would condense or form dimers, as those of Al and Ga do strongly. Plane-wave PAW DFT, with no zero-point terms. Learned potentials proposed the structures, r²SCAN+rVV10 converged them, and any other method is a single point on those. RPBE has no dispersion term, so can put a state that dispersion binds, as it does a large adsorbed molecule, far too high. This sort of step hasn't been checked against measurements on surfaces. With two or more ligands on the atom, one search alone can miss a far lower form. "], "members": [{"member": "1", "note": "[Mg's share of the crystal] + SMe₂ → MgCl₂(SMe₂).", "r²SCAN+rVV10": 1.66, "HSE06-D3(BJ)": 1.75, "rev-vdW-DF2": 1.49, "RPBE": 0.81, "ωB97M-V": 1.73}, {"member": "2", "note": "[Mg's share of the crystal] + 2 SMe₂ → MgCl₂(SMe₂)₂.", "r²SCAN+rVV10": 0.71, "HSE06-D3(BJ)": 0.8, "rev-vdW-DF2": 0.65, "RPBE": 0.28, "ωB97M-V": 0.83}], "agreement": {"margin": 0.03, "all methods but RPBE": {"on_each_member's_sign": {"agree": 2, "disagree": 0}, "on_each_pair's_order": {"agree": 1, "disagree": 0}}, "all methods": {"on_each_member's_sign": {"agree": 2, "disagree": 0}, "on_each_pair's_order": {"agree": 1, "disagree": 0}}, "HSE06-D3(BJ) against r²SCAN+rVV10": {"on_each_member's_sign": {"agree": 2, "disagree": 0}, "on_each_pair's_order": {"agree": 1, "disagree": 0}, "mean_difference": 0.09, "mean_absolute_difference_as_percent_of_the_mean_size": 7.6, "mean_absolute_difference_in_changes_between_members_as_percent_of_their_mean_size": 0.0}, "rev-vdW-DF2 against r²SCAN+rVV10": {"on_each_member's_sign": {"agree": 2, "disagree": 0}, "on_each_pair's_order": {"agree": 1, "disagree": 0}, "mean_difference": -0.115, "mean_absolute_difference_as_percent_of_the_mean_size": 9.7, "mean_absolute_difference_in_changes_between_members_as_percent_of_their_mean_size": 11.6}, "ωB97M-V against r²SCAN+rVV10": {"on_each_member's_sign": {"agree": 2, "disagree": 0}, "on_each_pair's_order": {"agree": 1, "disagree": 0}, "mean_difference": 0.095, "mean_absolute_difference_as_percent_of_the_mean_size": 8.0, "mean_absolute_difference_in_changes_between_members_as_percent_of_their_mean_size": 5.3}, "RPBE against r²SCAN+rVV10": {"on_each_member's_sign": {"agree": 2, "disagree": 0}, "on_each_pair's_order": {"agree": 1, "disagree": 0}, "mean_difference": -0.64, "mean_absolute_difference_as_percent_of_the_mean_size": 54.0, "mean_absolute_difference_in_changes_between_members_as_percent_of_their_mean_size": 44.2}}}]}